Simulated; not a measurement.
{"material": "One layer of SnS₂ on one polar layer of CuInP₂Se₆, in both of its polarities", "series": ["One layer of a semiconductor on one of CuInP₂Se₆: the semiconductor, and with it the polar layer's strain changes", "One layer of SnS₂ on one polar layer: the polar layer, and with it that layer's strain changes"], "method": "Plane-wave PAW DFT in VASP, with static nuclei and a dipole correction, for a free-standing stack. It's relaxed in r²SCAN+rVV10 at 600 eV and 6×6 k-points, and again in each of rev-vdW-DF2 and optB86b-vdW, on that method's own lattice. The cell has √3×√3 of the semiconductor, on its own lattice, over 1×1 of the polar layer, which is strained to fit it. Their lattices are 30° apart. HSE06-D3(BJ) gives single points on the r²SCAN+rVV10 structures, at 450 eV and 3×3 k-points. Levels are generalised Kohn–Sham ones, on the mesh and the lines of symmetry, or for HSE06 on its mesh and at the main method's edges and valleys. Spin–orbit coupling is left out unless it's named, and starts with spin were tried in r²SCAN+rVV10. Each layer's type of structure is assumed, and it may never have been made in that form. In each polarity, every registry in which the layers share a threefold axis was roughly relaxed in rev-vdW-DF2, with the semiconductor as it is and turned by 60°, and all methods take the lowest. No lower symmetry was tried. The FFT grids are set by hand, so that compared runs share them, and VASP warns wherever one is under its accurate size.", "definitions": "The binding energy is against the layers alone on the same lattice, per area of one interface, and a spacing is between the facing planes of atoms. The potential's step is the electrostatic potential in the vacuum above less that below, and so is positive where the dipole points up. An electron's vacuum level is that much higher below than above. The polarisation is the dipole per area, which is ε₀ times the step. The moved electrons are those that cross the middle of a gap as the layers are put together. A layer's edge is its highest filled or lowest empty state that lies mostly on its atoms, and is null if under 70% of that state does, if it may be a nearly free state, if the filled and empty bands cross, or if none was among the calculated bands.", "known_errors": ["These junctions weren't checked against measurements. The polar layer's strain moves its band edges, and a real junction would have a moiré in its place.", "These methods' gaps, HSE06's included, are usually under a free layer's quasiparticle gap, so they can close the gap, and move charge across it, where a real junction wouldn't."], "doubts": ["HSE06-D3(BJ)'s energy between the polarities is probably too large. In the first four junctions with Cu it was about twice r²SCAN+rVV10's, and nearly all from D3's pairwise term."], "layers_from_the_bottom": [{"layer": "CuInP₂Se₆", "structure": "of CuInP₂S₆'s type", "r²SCAN+rVV10": {"own_lattice_constant_A": 6.416, "strain_percent": -1.32, "size_of_its_own_step_V": 0.375}}, {"layer": "SnS₂", "structure": "octahedral (T)", "r²SCAN+rVV10": {"own_lattice_constant_A": 3.655, "strain_percent": 0.0, "size_of_its_own_step_V": 0.0}}], "polarities": {"its dipole towards the semiconductor, which lies on its side with the Cu": {"binding_energy_meV_per_A2": {"r²SCAN+rVV10": 16.92}, "spacing_A": {"r²SCAN+rVV10": 3.18, "rev-vdW-DF2": 3.06, "optB86b-vdW": 3.06}, "potential's_step_V": {"r²SCAN+rVV10": 0.204, "rev-vdW-DF2": 0.04, "optB86b-vdW": 0.049, "HSE06-D3(BJ)": 0.264}, "electrons_moved_up_to_the_semiconductor_1e12_per_cm2": {"r²SCAN+rVV10": [5.71]}, "gap_eV": {"r²SCAN+rVV10": 0.537, "HSE06": 1.121}, "valence_and_conduction_edges_against_the_vacuum_above_eV": {"r²SCAN+rVV10": [-5.677, -5.14], "HSE06": [-6.043, -4.922]}, "their_places_in_the_common_cell's_folded_zone": {"r²SCAN+rVV10": ["Γ, with 100% and 0% on the layers from the bottom", "M, with 5% and 95% on the layers from the bottom"], "rev-vdW-DF2 with spin–orbit coupling": ["Γ, with 99% and 1% on the layers from the bottom", "M, with 9% and 91% on the layers from the bottom"], "HSE06": ["Γ, with 100% and 0% on the layers from the bottom", "M, with 3% and 97% on the layers from the bottom"]}, "alignment": {"r²SCAN+rVV10": "staggered, with the valence edge on the polar layer and the conduction edge on the semiconductor", "rev-vdW-DF2": "staggered, with the valence edge on the polar layer and the conduction edge on the semiconductor", "rev-vdW-DF2 with spin–orbit coupling": "staggered, with the valence edge on the polar layer and the conduction edge on the semiconductor", "optB86b-vdW": "staggered, with the valence edge on the polar layer and the conduction edge on the semiconductor", "HSE06": "staggered, with the valence edge on the polar layer and the conduction edge on the semiconductor"}, "semiconductor's_valence_and_conduction_edges_over_the_polar_layer's_eV": {"r²SCAN+rVV10": [-1.457, null], "rev-vdW-DF2": [-1.208, null], "rev-vdW-DF2 with spin–orbit coupling": [-1.266, null], "optB86b-vdW": [-1.235, null], "HSE06": [-1.376, -1.383]}, "semiconductor's_edges_against_the_vacuum_below_the_polar_layer_eV": {"r²SCAN+rVV10": [-7.337, -5.344], "rev-vdW-DF2": [-7.0, -5.449], "rev-vdW-DF2 with spin–orbit coupling": [-6.993, -5.441], "optB86b-vdW": [-6.967, -5.395], "HSE06": [-7.682, -5.186]}}, "its dipole away from the semiconductor, which lies on its side without the Cu": {"binding_energy_meV_per_A2": {"r²SCAN+rVV10": 16.04}, "spacing_A": {"r²SCAN+rVV10": 3.18, "rev-vdW-DF2": 3.03, "optB86b-vdW": 3.04}, "potential's_step_V": {"r²SCAN+rVV10": -0.477, "rev-vdW-DF2": -0.526, "optB86b-vdW": -0.517, "HSE06-D3(BJ)": -0.431}, "electrons_moved_up_to_the_semiconductor_1e12_per_cm2": {"r²SCAN+rVV10": [4.01]}, "gap_eV": {"r²SCAN+rVV10": 0.828, "rev-vdW-DF2": 0.591, "rev-vdW-DF2 with spin–orbit coupling": 0.532, "optB86b-vdW": 0.583, "HSE06": 1.433}, "valence_and_conduction_edges_against_the_vacuum_above_eV": {"r²SCAN+rVV10": [-5.972, -5.144], "rev-vdW-DF2": [-6.0, -5.409], "rev-vdW-DF2 with spin–orbit coupling": [-5.937, -5.405], "optB86b-vdW": [-5.93, -5.346], "HSE06": [-6.358, -4.925]}, "their_places_in_the_common_cell's_folded_zone": {"r²SCAN+rVV10": ["Γ, with 100% and 0% on the layers from the bottom", "M, with 4% and 96% on the layers from the bottom"], "rev-vdW-DF2 with spin–orbit coupling": ["Γ, with 100% and 0% on the layers from the bottom", "M, with 9% and 91% on the layers from the bottom"], "HSE06": ["Γ, with 100% and 0% on the layers from the bottom", "M, with 3% and 97% on the layers from the bottom"]}, "alignment": {"r²SCAN+rVV10": "staggered, with the valence edge on the polar layer and the conduction edge on the semiconductor", "rev-vdW-DF2": "staggered, with the valence edge on the polar layer and the conduction edge on the semiconductor", "rev-vdW-DF2 with spin–orbit coupling": "staggered, with the valence edge on the polar layer and the conduction edge on the semiconductor", "optB86b-vdW": "staggered, with the valence edge on the polar layer and the conduction edge on the semiconductor", "HSE06": "staggered, with the valence edge on the polar layer and the conduction edge on the semiconductor"}, "semiconductor's_valence_and_conduction_edges_over_the_polar_layer's_eV": {"r²SCAN+rVV10": [null, -0.578], "rev-vdW-DF2": [-0.958, -0.269], "rev-vdW-DF2 with spin–orbit coupling": [-1.017, -0.271], "optB86b-vdW": [-0.985, -0.3], "HSE06": [-1.07, -0.587]}, "semiconductor's_edges_against_the_vacuum_below_the_polar_layer_eV": {"r²SCAN+rVV10": [null, -4.667], "rev-vdW-DF2": [-6.432, -4.883], "rev-vdW-DF2 with spin–orbit coupling": [-6.427, -4.879], "optB86b-vdW": [-6.398, -4.829], "HSE06": [-6.998, -4.494]}}}, "changes_as_the_dipole_turns_towards_the_semiconductor": {"energy_meV_per_A2": {"r²SCAN+rVV10": -0.88, "rev-vdW-DF2": -0.55, "optB86b-vdW": -0.6, "HSE06-D3(BJ)": -2.07}, "methods_agree_on_the_lower_polarity": "yes", "potential's_step_V": {"r²SCAN+rVV10": 0.681, "rev-vdW-DF2": 0.566, "optB86b-vdW": 0.566, "HSE06-D3(BJ)": 0.695}, "mean_electrostatic_potential_at_the_semiconductor's_atoms_over_the_polar_layer's_V": {"r²SCAN+rVV10": 0.31, "rev-vdW-DF2": 0.25, "rev-vdW-DF2 with spin–orbit coupling": 0.248, "optB86b-vdW": 0.251, "HSE06": 0.323}, "semiconductor's_valence_edge_over_the_polar_layer's_eV": {"rev-vdW-DF2": -0.25, "rev-vdW-DF2 with spin–orbit coupling": -0.25, "optB86b-vdW": -0.25, "HSE06": -0.305, "methods_agree_on_the_sign": "yes"}, "semiconductor's_conduction_edge_over_the_polar_layer's_eV": {"HSE06": -0.796}}, "r²SCAN+rVV10_structure_with_the_dipole_towards_the_semiconductor": {"cell_A": [[5.4828, -3.1655, 0.0], [5.4828, 3.1655, 0.0], [0.0, 0.0, 24.0]], "fractional_positions": {"Cu": "0.0000 0.0000 0.4275", "In": "0.3333 0.3333 0.3609", "P": "0.6667 0.6667 0.4176; 0.6667 0.6667 0.3236", "Se": "0.6341 0.0135 0.4461; 0.3227 0.9824 0.2993; 0.3524 0.6341 0.4461; 0.6949 0.3227 0.2993; 0.0135 0.3524 0.4461; 0.9824 0.6949 0.2993", "S": "0.3317 0.0003 0.5784; 0.6657 0.9998 0.7008; 0.6681 0.3317 0.5784; 0.9998 0.3345 0.7008; 0.0003 0.6681 0.5784; 0.3345 0.6657 0.7008", "Sn": "0.0000 0.0000 0.6401; 0.3333 0.3333 0.6395; 0.6667 0.6667 0.6393"}}, "run_times": ["r²SCAN+rVV10 relaxation in VASP, 2 runs (3 atoms): 62 to 108 s each on 8 vCPUs (AMD EPYC).", "r²SCAN+rVV10 relaxation in VASP, 4 runs (10 atoms): 762 to 2,316 s each on 16 vCPUs (AMD EPYC).", "rev-vdW-DF2 relaxation in VASP (3 atoms): 92 s on 8 vCPUs (AMD EPYC).", "rev-vdW-DF2 relaxation in VASP, 16 runs (10 to 19 atoms): 321 to 814 s each on 16 vCPUs (AMD EPYC, Intel Xeon).", "r²SCAN+rVV10 relaxation in VASP, 2 runs (19 atoms): 1,000 to 1,358 s each on 32 vCPUs (AMD EPYC).", "r²SCAN+rVV10 single point and bands in VASP, 2 runs (19 atoms): 1,053 to 1,849 s each on 32 vCPUs (Intel Xeon).", "r²SCAN+rVV10 single points in VASP (9 atoms): 704 s on 16 vCPUs (AMD EPYC).", "rev-vdW-DF2 single point and bands in VASP, 2 runs (19 atoms): 903 to 1,085 s each on 32 vCPUs (AMD EPYC).", "single point and bands in VASP, with no result as it ran out of memory: 1,787 s on 32 vCPUs (Intel Xeon).", "rev-vdW-DF2 single point and bands with spin–orbit coupling in VASP (19 atoms): 6,349 s on 60 vCPUs (AMD EPYC).", "rev-vdW-DF2 single point and bands with spin–orbit coupling in VASP (19 atoms): 3,173 s on 32 vCPUs (AMD EPYC).", "rev-vdW-DF2 single points in VASP (9 atoms): 366 s on 8 vCPUs (AMD EPYC).", "optB86b-vdW relaxation in VASP (3 atoms): 85 s on 8 vCPUs (Intel Xeon).", "optB86b-vdW relaxation in VASP, 4 runs (10 to 19 atoms): 662 to 804 s each on 16 vCPUs (AMD EPYC).", "optB86b-vdW single point and bands in VASP, 2 runs (19 atoms): 1,164 to 1,469 s each on 32 vCPUs (AMD EPYC).", "optB86b-vdW single points in VASP (9 atoms): 328 s on 8 vCPUs (AMD EPYC).", "r²SCAN+rVV10 single points with spin in VASP, 2 runs (19 atoms): 910 to 1,046 s each on 32 vCPUs (AMD EPYC).", "r²SCAN+rVV10 single points of the layers, together and alone, in VASP, 2 runs (19 atoms): 510 to 553 s each on 32 vCPUs (AMD EPYC).", "HSE06-D3(BJ) single point in VASP, 2 runs (19 atoms): 685 to 753 s each on 32 vCPUs (AMD EPYC)."]}